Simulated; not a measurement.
{"material": "F-43m ZnS(110) on Pnma Sb₂S₃(100)", "family": "junctions of semiconductors and insulators", "design": {"substrate": "Sb2S3", "film": "ZnS", "fit": 1}, "method": "One abrupt interface between two stoichiometric slabs in vacuum, at 0 K, with the film strained to the substrate. Indices are on the axes of each space group's standard setting. Each crystal was relaxed beforehand in r²SCAN+rVV10 in VASP. The learned potential PET-MAD ranked its faces and endings, and with D3 chose the arrangement, and but for magnetic metals and some other magnets set the film's thinning and inner displacements and each slab's far face, which DFT holds as they are. r²SCAN+rVV10 in our DFT code (PAW, 480 eV, dipole correction) relaxed up to 6 Å on each side of the interface, and the same atoms of each slab alone, for up to three pairs of endings. The values are those of the pair with the highest work of separation less the cost of its two cuts, which is the potential's less what the bare slabs gain in DFT. Band edges are those of the unstrained bulk crystals in HSE06, plus any spin–orbit shift from r²SCAN in VASP, lined up by the atoms' potentials in each slab's middle, and followed to the interface along any field there.", "check_against_measurements": {"summary": "The valence offsets were compared with published measurements on 103 pairs, whatever face was measured, and the conduction offsets on 40, many of them derived from measured gaps. They were 0.91 and 0.93 eV off (root mean square). Half of the valence offsets were within 0.38 eV, but 19 missed by over 1 eV, and the worst by 3.9 eV. Sorted afterwards, those with a face that is said to be made neutral by a partly filled plane, or with a warning of a field, did no better than predicting no change, and those with a gap of over 6 eV were about 1.2 eV off. The work and the dipole are unchecked. About a fifth of the library was added after this comparison: most of its magnets, ordered alloys and semimetals, every crystal of over 24 atoms, and those with Pr, Nd or a noble gas.", "properties": {"valence offset": {"bar": "missed, with a mean error in a change of 0.92 eV, against a bar of 0.35 and 1.76 for predicting no change", "least_change_taken_as_resolved": "0.95 eV"}, "conduction offset": {"bar": "missed, with a mean error in a change of 0.70 eV, against a bar of 0.35 and 1.42 for predicting no change", "least_change_taken_as_resolved": "0.95 eV"}}}, "known_limit": "Our DFT code often warns that a k-mesh, which is shifted off Γ, lacks the crystal's symmetry. For 107 bulk crystals with that warning, the HSE06 gaps were within 0.1 eV of VASP's. Its effect on the slabs is untested.", "warnings": ["Nothing tests how far the two crystals would react in time, or whether this interface could be grown. Other faces, endings or oxygen contents can give very different values."], "substrate": {"formula": "Sb2S3", "space_group": "Pnma", "lattice_lengths_A": [11.443, 3.839, 11.22], "face": "(100)", "cells_in_the_ending": 1, "outer_planes_before_relaxing": "S, SbS at 0.8 Å, SbS at 1.9 Å, SbS at 2.8 Å", "on_the_relaxed_bare_face": "each element's outermost atom lies at a depth of 0.0 Å for S and 0.7 Å for Sb", "hse06_gap_eV": 1.78, "r2scan_rvv10_gap_without_spin_orbit_coupling_eV": 1.47, "spin_orbit_coupling_included": true, "bare_ionisation_energy_eV": 5.78, "bare_electron_affinity_eV": 4.0}, "film": {"formula": "ZnS", "space_group": "F-43m", "lattice_lengths_A": [5.37, 5.37, 5.37], "face": "(110)", "cells_in_the_ending": 1, "outer_planes_before_relaxing": "ZnS, ZnS at 1.9 Å", "on_the_relaxed_bare_face": "each element's outermost atom lies at a depth of 0.0 Å for S and 0.5 Å for Zn", "note": "The lattice lengths are the unstrained crystal's, and the bare levels the strained film's.", "hse06_gap_eV": 3.4, "r2scan_rvv10_gap_without_spin_orbit_coupling_eV": 2.7, "spin_orbit_coupling_included": true, "bare_ionisation_energy_eV": 6.78, "bare_electron_affinity_eV": 3.37}, "fit": "2 cells of ZnS(110) on 1 of Sb₂S₃(100), with [1-10] along [010], in 43.1 Å² and 80 atoms; the film is strained by +4.5% and +1.1% in the plane and −2.1% along its normal", "values": {"valence_offset_eV": -0.29, "conduction_offset_eV": 1.33, "work_of_separation_J_per_m2": 0.29, "shortest_distance_across_A": 2.5, "interface_dipole_eV": 0.7, "alignment": "straddling (type I), with the lower conduction edge in Sb₂S₃ and the higher valence edge in Sb₂S₃"}, "standard_errors": {}, "definitions": {"valence_offset_eV": "The film's valence edge less the substrate's.", "conduction_offset_eV": "The film's conduction edge less the substrate's.", "work_of_separation_J_per_m2": "The energy to part the interface into two relaxed slabs, with the film still strained.", "shortest_distance_across_A": "The shortest distance between an atom of the substrate and one of the film.", "interface_dipole_eV": "How far joining raises the film's levels against the substrate's, from where a common vacuum level puts them."}, "search": ["the learned potential PET-MAD, with D3's dispersion, relaxed 32 placings, and has a work of separation of 0.32 J/m² for this one", "Sb₂S₃ ends, before relaxing and in one cell of its face, in S, SbS at 0.8 Å, SbS at 1.9 Å, SbS at 2.8 Å", "ZnS ends, before relaxing and in one cell of its face, in ZnS, ZnS at 1.9 Å"], "other_endings": [], "bonding": "shortest distance across 2.50 Å (Zn–S, the film's atom first); contacts within 1.17 times their covalent radii and 0.7 Å of both atoms' shortest: Zn–S 2.3 per nm² at 2.50 Å", "structure": {"cell_A": [[3.839, 0.0, 0.0], [0.0, 11.22, 0.0], [0.0, 0.0, 56.0]], "symbols": "S Sb S S Sb Sb S S Sb S S Sb S S Sb Sb S S Sb S S Sb S S Sb Sb S S Sb S S Sb S S Sb Sb S S Sb S Zn S Zn S Zn S Zn S Zn S Zn S Zn S Zn S Zn S Zn S Zn S Zn S Zn S Zn S Zn S Zn S Zn S Zn S Zn S Zn S", "substrate_atoms": 40, "positions_from_the_learned_potential_A": [[0.95, 2.08, 7.42], [2.87, 0.43, 8.11], [2.87, 4.95, 8.17], [0.96, 9.77, 9.24], [0.95, 3.83, 9.35], [2.87, 7.6, 10.1], [2.87, 1.31, 10.38], [0.95, 6.25, 11.14], [0.95, 10.8, 11.48], [2.87, 9.02, 12.15], [0.96, 3.47, 13.16], [2.88, 5.22, 13.81], [2.88, 0.68, 14.08], [0.96, 6.98, 14.93], [0.96, 1.95, 15.17], [2.88, 9.27, 15.83], [2.88, 4.24, 16.07], [0.96, 10.54, 16.92], [0.96, 6.0, 17.19], [2.88, 7.75, 17.85], [0.96, 2.14, 18.88], [2.88, 0.39, 19.53], [2.88, 4.93, 19.8], [0.96, 9.85, 20.65], [0.96, 3.66, 20.89], [2.88, 7.56, 21.55], [2.88, 1.37, 21.79], [0.96, 6.29, 22.64], [0.96, 10.83, 22.92], [2.88, 9.08, 23.57], [0.96, 3.5, 24.59], [2.9, 5.35, 25.35], [2.89, 0.71, 25.55], [0.97, 6.94, 26.47], [0.97, 2.21, 26.67], [2.88, 9.81, 27.01], [2.89, 4.08, 27.5], [0.96, 10.58, 28.42], [0.96, 6.06, 28.83], [2.88, 7.66, 29.5], [0.95, 3.82, 48.03], [2.87, 2.76, 48.58], [2.88, 7.0, 46.71], [0.95, 5.63, 46.63], [0.96, 4.19, 44.75], [2.87, 2.81, 44.79], [2.88, 1.4, 42.92], [0.96, 5.63, 42.92], [0.96, 4.2, 41.06], [2.88, 2.83, 41.06], [2.88, 7.01, 39.21], [0.96, 5.63, 39.2], [0.96, 4.2, 37.35], [2.88, 2.83, 37.35], [2.88, 7.02, 35.47], [0.95, 5.64, 35.5], [0.96, 4.19, 33.63], [2.88, 2.83, 33.68], [2.88, 6.85, 31.86], [0.96, 5.57, 31.8], [0.95, 9.43, 48.03], [2.87, 8.37, 48.58], [2.88, 1.39, 46.71], [0.95, 0.02, 46.63], [0.96, 9.8, 44.75], [2.87, 8.42, 44.79], [2.88, 7.01, 42.92], [0.96, 0.02, 42.92], [0.96, 9.81, 41.06], [2.88, 8.44, 41.06], [2.88, 1.4, 39.21], [0.96, 0.02, 39.2], [0.96, 9.81, 37.35], [2.88, 8.44, 37.35], [2.88, 1.37, 35.52], [0.96, 11.22, 35.49], [0.96, 9.79, 33.57], [2.88, 8.43, 33.58], [2.87, 1.04, 32.27], [0.95, 11.21, 31.74]], "relaxed_positions_A": [[0.95, 2.08, 7.42], [2.87, 0.43, 8.11], [2.87, 4.95, 8.17], [0.96, 9.77, 9.24], [0.95, 3.83, 9.35], [2.87, 7.6, 10.1], [2.87, 1.31, 10.38], [0.95, 6.25, 11.14], [0.95, 10.8, 11.48], [2.87, 9.02, 12.15], [0.96, 3.47, 13.16], [2.88, 5.22, 13.81], [2.88, 0.68, 14.08], [0.96, 6.98, 14.93], [0.96, 1.95, 15.17], [2.88, 9.27, 15.83], [2.88, 4.24, 16.07], [0.96, 10.54, 16.92], [0.96, 6.0, 17.19], [2.88, 7.75, 17.85], [0.96, 2.14, 18.88], [2.88, 0.39, 19.53], [2.88, 4.93, 19.8], [0.96, 9.85, 20.65], [0.96, 3.66, 20.89], [2.88, 7.56, 21.55], [2.88, 1.37, 21.79], [0.96, 6.29, 22.64], [0.96, 10.83, 22.92], [2.88, 9.08, 23.57], [0.97, 3.49, 24.59], [2.89, 5.34, 25.34], [2.88, 0.69, 25.54], [0.97, 6.94, 26.46], [0.97, 2.19, 26.66], [2.88, 9.8, 27.02], [2.88, 4.08, 27.48], [0.96, 10.59, 28.42], [0.96, 6.09, 28.84], [2.88, 7.68, 29.52], [0.95, 3.82, 48.04], [2.87, 2.76, 48.58], [2.88, 7.0, 46.71], [0.96, 5.63, 46.64], [0.96, 4.19, 44.76], [2.88, 2.81, 44.8], [2.88, 1.4, 42.93], [0.96, 5.63, 42.93], [0.96, 4.2, 41.07], [2.88, 2.83, 41.07], [2.88, 7.01, 39.21], [0.96, 5.63, 39.21], [0.96, 4.2, 37.35], [2.88, 2.83, 37.35], [2.88, 7.02, 35.48], [0.96, 5.64, 35.5], [0.96, 4.2, 33.64], [2.88, 2.84, 33.67], [2.88, 6.87, 31.89], [0.96, 5.58, 31.8], [0.95, 9.43, 48.04], [2.87, 8.37, 48.58], [2.88, 1.39, 46.71], [0.96, 0.02, 46.64], [0.96, 9.8, 44.76], [2.88, 8.42, 44.8], [2.88, 7.01, 42.93], [0.96, 0.02, 42.93], [0.96, 9.81, 41.07], [2.88, 8.44, 41.07], [2.88, 1.4, 39.21], [0.96, 0.02, 39.21], [0.96, 9.81, 37.35], [2.88, 8.44, 37.35], [2.88, 1.37, 35.54], [0.96, 11.22, 35.49], [0.96, 9.8, 33.57], [2.88, 8.44, 33.6], [2.87, 1.04, 32.28], [0.95, 11.22, 31.73]], "largest_force_eV_per_A": 0.041}, "run_times": ["structure search with the learned potential PET-MAD and D3 (80 atoms): 149 s on 16 vCPUs (Intel Xeon).", "r²SCAN+rVV10 potentials and edges of a bulk crystal in our DFT code, 2 runs (2 to 20 atoms): 4 to 6 s each on 16 vCPUs (AMD EPYC).", "HSE06 band edges of a bulk crystal in our DFT code, 2 runs (2 to 20 atoms): 9 to 18 s each on 16 vCPUs (AMD EPYC, Intel Xeon).", "r²SCAN+rVV10 relaxation of a slab in our DFT code, 3 runs (40 to 80 atoms): 17 to 80 s each on 16 vCPUs (AMD EPYC).", "r²SCAN+rVV10 single point of a slab in our DFT code, 3 runs (40 to 80 atoms): 13 to 94 s each on 16 vCPUs (AMD EPYC)."]}